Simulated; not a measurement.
{"series": "Pairs of O on a site of P with a defect on a site of Ga in zinc-blende GaP, at the charge -1", "what_changes": "the partner", "about": "These values are gathered from the members' own records, and the series may have further members that aren't given here. A pair of members is compared in the methods that have both. The methods disagree on it if two put it in opposite orders, each by more than any stated margin, and it's otherwise too close to tell if one is within that margin. Signs are counted likewise. A percentage is null where the mean size is within the margin. Agreement between methods doesn't show that they're right.", "quantities": [{"quantity": "the relaxation volume with the Fermi level tied to the valence band's edge, in Å³", "methods_and_checks": ["Plane-wave PAW DFT, from supercells' stresses, with each method on its own lattice. Against measurements, and as a share of their mean size, HSE06 missed the volumes of 12 dopants in Si, Ge, GaAs and diamond by 20% on average, the pressure shifts of 16 levels in Si, Ge, GaAs and InP by 19%, and the traceless dipoles of 6 defects in Si and diamond by 26%, with every clear sign right. Most of those levels' shifts are largely the band's own. No other host was checked, and so no oxide or nitride."], "members": [{"member": "Mg on a site of Ga", "HSE06": -7.8, "DD-r²SCAN": -7.4, "r²SCAN": -7.6}, {"member": "a vacancy of Ga", "HSE06": -22.5, "DD-r²SCAN": -22.3, "r²SCAN": -23.2}], "agreement": {"margin": 0.7, "all methods": {"on_each_member's_sign": {"agree": 2, "disagree": 0}, "on_each_pair's_order": {"agree": 1, "disagree": 0}}, "DD-r²SCAN against HSE06": {"on_each_member's_sign": {"agree": 2, "disagree": 0}, "on_each_pair's_order": {"agree": 1, "disagree": 0}, "mean_difference": 0.3, "mean_absolute_difference_as_percent_of_the_mean_size": 2.0, "mean_absolute_difference_in_changes_between_members_as_percent_of_their_mean_size": 1.4}, "r²SCAN against HSE06": {"on_each_member's_sign": {"agree": 2, "disagree": 0}, "on_each_pair's_order": {"agree": 1, "disagree": 0}, "mean_difference": -0.25, "mean_absolute_difference_as_percent_of_the_mean_size": 3.0, "mean_absolute_difference_in_changes_between_members_as_percent_of_their_mean_size": 6.1}}}]}